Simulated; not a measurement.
{"formula": "Ta12WO33", "space_group": "C2", "property": "orbital make-up of the electronic states", "method": {"name": "r²SCAN, with Löwdin's projections of the states", "program": "our DFT code", "known_error": "In our tests on 61 crystals, our DFT code and VASP agreed within 0.05 eV on a centre and 1 point on a share nine times in ten, but another choice of orbitals often changes a share by 10 to 60% of itself, and typically moves a centre by 0.1 eV, or by 0.3 for an early metal's d and 0.7 for a metal's p."}, "notes": ["Our DFT code projects the states on free atoms' orbitals, made orthogonal by Löwdin's method, and our own script averages over energy, so counts and shares are approximate.", "A shell's centre is the mean energy of the middle 80% of its filled states, over all its element's atoms, and its marks are the means around their 10% and 90% points. Its count includes its share of the bonds, so a formally empty shell has one too.", "What a shell has below the lowest energy that is counted, as in the 2s bands of N, O and F, is left out, so its count can be short.", "Energies are from the valence-band top, and states are counted down to −12 eV. A shell may have gaps between its marks, so its centre is a mean and needn't be a level. Weight in a distant band can pull a mark far out, and the centre too.", "The shares of the highest filled and the lowest empty state are means over any states that are degenerate with them. Those within 0.3 eV can differ, since a flatter band nearby can outweigh that state.", "The rest of the states lies in shells that aren't named, such as most elements' outer s, or in no orbital, as between the atoms. Most metals' empty p shells aren't projected on, so their neighbours' counts and shares take in part of that weight.", "These states are calculated without spin–orbit coupling, which would split Ta 5d and W 5d.", "The remaining notes are on the crystal's structure and ground state.", "The gap in r²SCAN is typically 20 to 30% too narrow, by our tests."], "values": {"filled_shells": {"Ta 5d": {"electrons_per_atom": 2.3, "centre_eV": -4.02, "lower_mark_eV": -5.7, "upper_mark_eV": -2.0}, "W 5d": {"electrons_per_atom": 3.1, "centre_eV": -4.7, "lower_mark_eV": -5.8, "upper_mark_eV": -2.7}, "O 2p": {"electrons_per_atom": 4.9, "centre_eV": -2.8, "lower_mark_eV": -5.3, "upper_mark_eV": -0.9}}, "shares_within_0.3_eV_of_the_valence_band_top_percent": {"O 2p": 97, "Ta 5d": 2, "the rest": 1}, "shares_within_0.3_eV_of_the_conduction_band_bottom_percent": {"Ta 5d": 92, "O 2p": 5, "W 5d": 2, "the rest": 1}, "shares_of_the_highest_filled_state_percent": {"O 2p": 96, "Ta 5d": 3, "the rest": 1}, "shares_of_the_lowest_empty_state_percent": {"Ta 5d": 96, "O 2p": 2, "W 5d": 2, "the rest": 1}}, "structure": {"cell": {"a": 22.39, "b": 3.821, "c": 17.808, "beta": 123.43}, "sites": [["Ta", "4c", 0.0348, -0.001, 0.2861], ["Ta", "4c", 0.0831, 0.0014, 0.6192], ["Ta", "4c", 0.1306, 0.4962, 0.2325], ["Ta", "4c", 0.1339, 0.0076, 0.9549], ["Ta", "4c", 0.2015, 1, 0.5261], ["Ta", "4c", 0.2473, 0.5043, 0.1374], ["W", "2a", 0, 0.7537, 0], ["O", "2b", 0, 0.0017, 0.5], ["O", "4c", 0.0242, 1, 0.6737], ["O", "4c", 0.0341, 0.4984, 0.0986], ["O", "4c", 0.0492, 0.0017, 0.8442], ["O", "4c", 0.0504, 0.4991, 0.2696], ["O", "4c", 0.0721, 0.0049, 0.0132], ["O", "4c", 0.0899, 0.5013, 0.631], ["O", "4c", 0.1058, 0.9982, 0.2309], ["O", "4c", 0.1224, -0.0005, 0.4029], ["O", "4c", 0.1473, 1.0006, 0.5739], ["O", "4c", 0.1493, 0.5053, 0.9905], ["O", "4c", 0.1751, 0.0027, 0.7498], ["O", "4c", 0.1788, 0.5026, 0.1752], ["O", "4c", 0.197, 0.0043, 0.9183], ["O", "4c", 0.2075, 0.4991, 0.3493], ["O", "4c", 0.2218, 0.4998, 0.5188], ["O", "4c", 0.2233, 0.0045, 0.1014]], "relaxed_in": "r²SCAN", "starting_structure": "a guess, made by putting other elements into another crystal's structure, and relaxing or resizing it with learned potentials"}, "ground_state": {"method": "r²SCAN", "program": "our DFT code", "energy_above_hull_meV_per_atom": 0, "magnetic_order": "none"}, "run_times": {"this_property": ["Our DFT code, r²SCAN single point with density of states (46 atoms, 7×7×7 k-mesh, 15×15×15 k-mesh for the density of states): 33 min on 16 vCPUs (AMD EPYC)."]}}